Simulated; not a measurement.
{"material": "Fd-3m ZnGa₂O₄(110) on Pnma CaZrO₃(001)", "family": "junctions of semiconductors and insulators", "design": {"substrate": "CaZrO3", "film": "ZnGa2O4", "fit": 1}, "method": "One abrupt interface between two stoichiometric slabs in vacuum, at 0 K, with the film strained to the substrate. Indices are on the axes of each space group's standard setting. Each crystal was relaxed beforehand in r²SCAN+rVV10 in VASP. The learned potential PET-MAD ranked its faces and endings, and with D3 chose the arrangement, and but for magnetic metals and some other magnets set the film's thinning and inner displacements and each slab's far face, which DFT holds as they are. r²SCAN+rVV10 in our DFT code (PAW, 480 eV, dipole correction) relaxed up to 6 Å on each side of the interface, and the same atoms of each slab alone, for up to three pairs of endings. The values are those of the pair with the highest work of separation less the cost of its two cuts, which is the potential's less what the bare slabs gain in DFT. Band edges are those of the unstrained bulk crystals in HSE06, plus any spin–orbit shift from r²SCAN in VASP, lined up by the atoms' potentials in each slab's middle, and followed to the interface along any field there.", "check_against_measurements": {"summary": "The valence offsets were compared with published measurements on 103 pairs, whatever face was measured, and the conduction offsets on 40, many of them derived from measured gaps. They were 0.91 and 0.93 eV off (root mean square). Half of the valence offsets were within 0.38 eV, but 19 missed by over 1 eV, and the worst by 3.9 eV. Sorted afterwards, those with a face that is said to be made neutral by a partly filled plane, or with a warning of a field, did no better than predicting no change, and those with a gap of over 6 eV were about 1.2 eV off. The work and the dipole are unchecked. About a fifth of the library was added after this comparison: most of its magnets, ordered alloys and semimetals, every crystal of over 24 atoms, and those with Pr, Nd or a noble gas.", "properties": {"valence offset": {"bar": "missed, with a mean error in a change of 0.92 eV, against a bar of 0.35 and 1.76 for predicting no change", "least_change_taken_as_resolved": "0.95 eV"}, "conduction offset": {"bar": "missed, with a mean error in a change of 0.70 eV, against a bar of 0.35 and 1.42 for predicting no change", "least_change_taken_as_resolved": "0.95 eV"}}}, "known_limit": "Our DFT code often warns that a k-mesh, which is shifted off Γ, lacks the crystal's symmetry. For 107 bulk crystals with that warning, the HSE06 gaps were within 0.1 eV of VASP's. Its effect on the slabs is untested.", "warnings": ["Nothing tests how far the two crystals would react in time, or whether this interface could be grown. Other faces, endings or oxygen contents can give very different values."], "caution": "Some of these results are doubtful; see the notes after them.", "substrate": {"formula": "CaZrO3", "space_group": "Pnma", "lattice_lengths_A": [5.766, 7.999, 5.572], "face": "(001)", "cells_in_the_ending": 1, "outer_planes_before_relaxing": "O₂, O at 0.5 Å, Ca₂Zr₂ at 1.1 Å, O at 1.7 Å", "on_the_relaxed_bare_face": "each element's outermost atom lies at a depth of 0.0 Å for O, 0.5 Å for Ca and 0.8 Å for Zr", "hse06_gap_eV": 5.63, "r2scan_rvv10_gap_without_spin_orbit_coupling_eV": 4.57, "spin_orbit_coupling_included": true, "bare_ionisation_energy_eV": 7.06, "bare_electron_affinity_eV": 1.43}, "film": {"formula": "ZnGa2O4", "space_group": "Fd-3m", "lattice_lengths_A": [8.322, 8.322, 8.322], "face": "(110)", "cells_in_the_ending": 1, "outer_planes_before_relaxing": "GaO₂, Zn₂Ga₂O₄ at 1.6 Å, Ga₂O₄ at 3.1 Å (the cut goes through a plane of Ga₂O₄, and leaves it partly filled, with GaO₂)", "on_the_relaxed_bare_face": "each element's outermost atom lies at a depth of 0.0 Å for O, 0.5 Å for Ga and 1.5 Å for Zn", "note": "The lattice lengths are the unstrained crystal's, and the bare levels the strained film's.", "hse06_gap_eV": 4.42, "r2scan_rvv10_gap_without_spin_orbit_coupling_eV": 3.2, "spin_orbit_coupling_included": true, "bare_ionisation_energy_eV": 8.64, "bare_electron_affinity_eV": 4.22}, "fit": "1 cell of ZnGa₂O₄(110) on 1 of CaZrO₃(001), with [1-10] along [100], in 46.1 Å² and 168 atoms; the film is strained by −2.0% and −3.9% in the plane and +2.8% along its normal", "values": {"valence_offset_eV": -0.11, "conduction_offset_eV": -1.32, "work_of_separation_J_per_m2": 2.34, "shortest_distance_across_A": 1.84, "interface_dipole_eV": 1.47, "alignment": "between types I and II, as the two valence edges are nearly level"}, "standard_errors": {}, "definitions": {"valence_offset_eV": "The film's valence edge less the substrate's.", "conduction_offset_eV": "The film's conduction edge less the substrate's.", "work_of_separation_J_per_m2": "The energy to part the interface into two relaxed slabs, with the film still strained.", "shortest_distance_across_A": "The shortest distance between an atom of the substrate and one of the film.", "interface_dipole_eV": "How far joining raises the film's levels against the substrate's, from where a common vacuum level puts them."}, "search": ["the learned potential PET-MAD, with D3's dispersion, relaxed 32 placings, and has a work of separation of 2.40 J/m² for this one", "CaZrO₃ ends, before relaxing and in one cell of its face, in O₂, O at 0.5 Å, Ca₂Zr₂ at 1.1 Å, O at 1.7 Å", "ZnGa₂O₄ ends, before relaxing and in one cell of its face, in GaO₂, Zn₂Ga₂O₄ at 1.6 Å, Ga₂O₄ at 3.1 Å (the cut goes through a plane of Ga₂O₄, and leaves it partly filled, with GaO₂)"], "other_endings": [], "bonding": "shortest distance across 1.84 Å (Ga–O, the film's atom first); contacts within 1.17 times their covalent radii and 0.7 Å of both atoms' shortest: Ga–O 4.3 per nm² at 1.84–2.03 Å, Zn–O 2.2 per nm² at 1.96 Å, O–Zr 4.3 per nm² at 2.08–2.11 Å, O–Ca 4.3 per nm² at 2.32–2.45 Å", "structure": {"cell_A": [[5.766, 0.0, 0.0], [0.0, 7.999, 0.0], [0.0, 0.0, 53.76]], "symbols": "O O O Ca Zr Zr Ca O O O O O O Ca Zr Zr Ca O O O O O O Ca Zr Zr Ca O O O O O O Ca Zr Zr Ca O O O O O O Ca Zr Zr Ca O O O O O O Ca Zr Zr Ca O O O O O O Ca Zr Zr Ca O O O O Ga O Zn Zn Ga Ga O O O O O O Ga Ga O O Zn Zn Ga Ga O O O O O O Ga Ga O O Zn Zn Ga Ga O O O O O O Ga Ga O O Zn Zn Ga Ga O O O O O O Ga Ga O O Zn Zn Ga Ga O O O O O O Ga Ga O O Zn Zn Ga Ga O O O O O O Ga Ga O O Zn Zn Ga Ga O O O O O Ga O", "substrate_atoms": 70, "positions_from_the_learned_potential_A": [[2.03, 3.94, 6.62], [2.03, 0.07, 6.62], [5.54, 6.0, 6.81], [3.12, 2.0, 7.34], [0.28, 7.93, 7.45], [0.28, 4.07, 7.45], [3.17, 6.0, 7.13], [5.49, 2.0, 7.41], [4.09, 4.37, 8.55], [4.09, 7.63, 8.55], [1.03, 4.34, 9.25], [1.03, 7.65, 9.25], [2.6, 2.0, 9.57], [5.45, 6.0, 10.16], [2.92, 0.0, 10.18], [2.92, 4.0, 10.18], [0.32, 2.0, 10.34], [3.12, 6.0, 10.79], [4.59, 3.51, 11.34], [4.59, 0.49, 11.34], [1.73, 3.55, 11.9], [1.73, 0.45, 11.9], [0.24, 6.0, 12.4], [3.18, 2.0, 12.92], [0.0, 0.0, 13.0], [0.0, 4.0, 13.0], [2.58, 6.0, 13.07], [5.53, 2.0, 13.59], [4.03, 4.45, 14.09], [4.03, 7.54, 14.09], [1.15, 4.45, 14.69], [1.15, 7.54, 14.69], [2.64, 2.0, 15.18], [5.46, 6.0, 15.71], [2.88, 0.0, 15.78], [2.88, 4.0, 15.78], [0.3, 2.0, 15.86], [3.12, 6.0, 16.38], [4.61, 3.55, 16.88], [4.61, 0.45, 16.88], [1.73, 3.55, 17.47], [1.73, 0.45, 17.47], [0.24, 6.0, 17.97], [3.18, 2.0, 18.49], [0.0, 0.0, 18.57], [0.0, 4.0, 18.57], [2.58, 6.0, 18.64], [5.53, 2.0, 19.17], [4.03, 4.45, 19.66], [4.03, 7.54, 19.66], [1.14, 4.46, 20.26], [1.16, 7.51, 20.22], [2.63, 2.01, 20.73], [5.41, 6.01, 21.17], [2.85, 7.99, 21.37], [2.85, 4.03, 21.38], [0.32, 2.02, 21.43], [3.15, 6.0, 21.97], [4.57, 3.51, 22.49], [4.62, 0.47, 22.37], [1.71, 3.51, 23.02], [1.7, 0.52, 22.97], [0.21, 5.97, 23.46], [3.28, 2.02, 24.09], [5.73, 7.89, 23.98], [0.01, 4.05, 24.05], [2.81, 6.13, 24.96], [5.73, 1.99, 24.49], [4.11, 4.13, 25.46], [4.07, 7.99, 25.21], [0.93, 0.3, 47.14], [0.94, 1.97, 46.66], [0.93, 3.84, 46.68], [0.93, 7.1, 45.66], [3.82, 1.14, 45.06], [5.37, 4.15, 45.26], [2.26, 4.15, 45.26], [2.29, 2.17, 45.3], [2.45, 5.96, 45.3], [5.34, 2.17, 45.3], [5.18, 5.96, 45.3], [0.93, 3.93, 43.88], [3.82, 4.07, 44.09], [3.81, 6.06, 43.96], [0.93, 2.02, 43.75], [0.93, 0.11, 43.7], [3.81, 7.95, 43.64], [3.81, 3.12, 42.34], [0.93, 5.04, 42.27], [2.36, 7.99, 42.32], [5.27, 7.99, 42.32], [5.09, 6.07, 42.33], [5.37, 1.96, 42.3], [2.54, 6.07, 42.33], [2.25, 1.96, 42.3], [3.81, 7.95, 40.97], [0.93, 0.08, 40.97], [0.93, 2.02, 40.81], [3.81, 6.02, 40.81], [3.81, 4.09, 40.66], [0.93, 3.95, 40.66], [0.93, 7.07, 39.3], [3.81, 0.97, 39.3], [5.26, 4.02, 39.3], [2.37, 4.02, 39.3], [2.23, 2.08, 39.3], [2.52, 5.96, 39.3], [5.4, 2.08, 39.3], [5.11, 5.96, 39.3], [0.93, 3.95, 37.94], [3.81, 4.08, 37.94], [3.81, 6.02, 37.79], [0.93, 2.02, 37.79], [0.93, 0.09, 37.63], [3.81, 7.95, 37.63], [3.81, 3.07, 36.28], [0.93, 4.97, 36.27], [2.37, 0.02, 36.28], [5.25, 0.02, 36.28], [5.11, 6.08, 36.28], [5.4, 1.96, 36.28], [2.51, 6.08, 36.28], [2.23, 1.96, 36.28], [3.81, 7.95, 34.92], [0.93, 0.08, 34.92], [0.93, 2.02, 34.77], [3.81, 6.02, 34.76], [3.81, 4.09, 34.61], [0.93, 3.95, 34.61], [0.93, 7.07, 33.25], [3.81, 0.97, 33.25], [5.26, 4.02, 33.25], [2.37, 4.02, 33.25], [2.23, 2.08, 33.25], [2.52, 5.96, 33.25], [5.4, 2.08, 33.25], [5.11, 5.96, 33.25], [0.93, 3.95, 31.9], [3.81, 4.08, 31.9], [3.81, 6.02, 31.74], [0.93, 2.02, 31.74], [0.93, 0.09, 31.58], [3.81, 7.95, 31.58], [3.78, 3.12, 30.21], [0.95, 4.97, 30.22], [2.39, 0.03, 30.23], [5.25, 8.0, 30.25], [5.12, 6.06, 30.24], [5.34, 1.97, 30.31], [2.54, 6.07, 30.2], [2.22, 1.99, 30.23], [3.83, 7.98, 28.85], [0.95, 0.17, 28.9], [0.8, 2.09, 28.88], [3.86, 6.0, 28.67], [3.89, 4.0, 28.48], [1.03, 3.91, 28.52], [1.01, 6.92, 27.43], [3.92, 0.69, 27.03], [5.31, 4.14, 27.09], [2.48, 3.99, 27.16], [2.52, 2.1, 26.75], [2.58, 5.89, 27.24], [5.42, 2.06, 27.31], [5.19, 5.97, 27.36], [1.08, 4.14, 25.84], [0.91, 1.64, 26.04], [1.19, 7.84, 25.69]], "relaxed_positions_A": [[2.03, 3.94, 6.62], [2.03, 0.07, 6.62], [5.54, 6.0, 6.81], [3.12, 2.0, 7.34], [0.28, 7.93, 7.45], [0.28, 4.07, 7.45], [3.17, 6.0, 7.13], [5.49, 2.0, 7.41], [4.09, 4.37, 8.55], [4.09, 7.63, 8.55], [1.03, 4.34, 9.25], [1.03, 7.65, 9.25], [2.6, 2.0, 9.57], [5.45, 6.0, 10.16], [2.92, 0.0, 10.18], [2.92, 4.0, 10.18], [0.32, 2.0, 10.34], [3.12, 6.0, 10.79], [4.59, 3.51, 11.34], [4.59, 0.49, 11.34], [1.73, 3.55, 11.9], [1.73, 0.45, 11.9], [0.24, 6.0, 12.4], [3.18, 2.0, 12.92], [0.0, 0.0, 13.0], [0.0, 4.0, 13.0], [2.58, 6.0, 13.07], [5.53, 2.0, 13.59], [4.03, 4.45, 14.09], [4.03, 7.54, 14.09], [1.15, 4.45, 14.69], [1.15, 7.54, 14.69], [2.64, 2.0, 15.18], [5.46, 6.0, 15.71], [2.88, 0.0, 15.78], [2.88, 4.0, 15.78], [0.3, 2.0, 15.86], [3.12, 6.0, 16.38], [4.61, 3.55, 16.88], [4.61, 0.45, 16.88], [1.73, 3.55, 17.47], [1.73, 0.45, 17.47], [0.24, 6.0, 17.97], [3.18, 2.0, 18.49], [0.0, 0.0, 18.57], [0.0, 4.0, 18.57], [2.58, 6.0, 18.64], [5.53, 2.0, 19.17], [4.03, 4.45, 19.66], [4.03, 7.54, 19.66], [1.13, 4.46, 20.27], [1.15, 7.51, 20.24], [2.64, 2.02, 20.74], [5.41, 6.01, 21.17], [2.85, 7.98, 21.36], [2.86, 4.04, 21.38], [0.32, 2.02, 21.43], [3.16, 6.01, 21.98], [4.57, 3.5, 22.51], [4.62, 0.48, 22.37], [1.72, 3.52, 23.04], [1.72, 0.51, 22.98], [0.2, 5.97, 23.47], [3.29, 2.01, 24.06], [5.73, 7.89, 23.97], [0.02, 4.04, 24.06], [2.81, 6.15, 24.92], [5.74, 1.99, 24.5], [4.1, 4.11, 25.52], [4.08, 7.99, 25.21], [0.98, 0.3, 47.14], [0.98, 1.97, 46.66], [0.98, 3.84, 46.68], [0.98, 7.1, 45.66], [3.86, 1.13, 45.06], [5.42, 4.15, 45.26], [2.3, 4.15, 45.25], [2.34, 2.17, 45.29], [2.5, 5.96, 45.3], [5.39, 2.17, 45.3], [5.22, 5.96, 45.3], [0.98, 3.93, 43.87], [3.86, 4.07, 44.08], [3.86, 6.06, 43.96], [0.98, 2.02, 43.75], [0.98, 0.11, 43.69], [3.86, 7.95, 43.64], [3.86, 3.12, 42.34], [0.98, 5.04, 42.27], [2.4, 7.99, 42.32], [5.32, 7.99, 42.31], [5.13, 6.07, 42.33], [5.42, 1.96, 42.3], [2.58, 6.07, 42.33], [2.3, 1.96, 42.3], [3.86, 7.95, 40.97], [0.98, 0.08, 40.96], [0.98, 2.02, 40.81], [3.86, 6.02, 40.81], [3.86, 4.08, 40.65], [0.98, 3.95, 40.65], [0.98, 7.07, 39.3], [3.86, 0.97, 39.3], [5.3, 4.02, 39.3], [2.42, 4.02, 39.3], [2.28, 2.08, 39.3], [2.56, 5.96, 39.3], [5.44, 2.08, 39.3], [5.16, 5.96, 39.3], [0.98, 3.95, 37.94], [3.86, 4.08, 37.94], [3.86, 6.02, 37.79], [0.98, 2.02, 37.78], [0.98, 0.08, 37.63], [3.86, 7.95, 37.63], [3.86, 3.07, 36.27], [0.98, 4.97, 36.27], [2.42, 0.02, 36.27], [5.3, 0.02, 36.27], [5.16, 6.08, 36.27], [5.44, 1.96, 36.27], [2.56, 6.07, 36.27], [2.28, 1.96, 36.27], [3.86, 7.95, 34.92], [0.98, 0.08, 34.92], [0.98, 2.02, 34.76], [3.86, 6.02, 34.76], [3.86, 4.08, 34.61], [0.98, 3.95, 34.6], [0.98, 7.07, 33.25], [3.86, 0.97, 33.25], [5.3, 4.02, 33.25], [2.42, 4.02, 33.25], [2.28, 2.08, 33.25], [2.56, 5.96, 33.25], [5.44, 2.08, 33.25], [5.16, 5.96, 33.25], [0.98, 3.95, 31.89], [3.86, 4.08, 31.89], [3.86, 6.02, 31.74], [0.98, 2.02, 31.74], [0.98, 0.08, 31.58], [3.86, 7.95, 31.58], [3.83, 3.11, 30.2], [0.99, 4.96, 30.19], [2.44, 0.03, 30.22], [5.3, 8.0, 30.24], [5.17, 6.06, 30.25], [5.4, 1.97, 30.3], [2.58, 6.07, 30.21], [2.27, 1.98, 30.24], [3.87, 7.97, 28.86], [1.0, 0.16, 28.91], [0.88, 2.09, 28.86], [3.89, 6.0, 28.67], [3.92, 4.01, 28.48], [1.08, 3.9, 28.51], [1.04, 6.93, 27.42], [3.93, 0.7, 27.04], [5.35, 4.13, 27.11], [2.54, 3.99, 27.11], [2.5, 2.08, 26.83], [2.62, 5.9, 27.23], [5.45, 2.05, 27.32], [5.24, 5.96, 27.37], [1.1, 4.13, 25.84], [0.92, 1.63, 26.03], [1.21, 7.83, 25.68]], "largest_force_eV_per_A": 0.042}, "notes_on_the_results": {"warnings": ["ZnGa₂O₄'s bare levels, and so the dipole, are those of its partly filled plane, and may be far from a real surface's. So may the line-up, where the crystals hardly bond."]}, "run_times": ["structure search with the learned potential PET-MAD and D3 (168 atoms): 402 s on 16 vCPUs (Intel Xeon).", "r²SCAN+rVV10 potentials and edges of a bulk crystal in our DFT code, 2 runs (14 to 20 atoms): 4 to 6 s each on 16 vCPUs (AMD EPYC).", "HSE06 band edges of a bulk crystal in our DFT code (20 atoms): 22 s on 60 vCPUs (AMD EPYC).", "HSE06 band edges of a bulk crystal in our DFT code (14 atoms): 18 s on 16 vCPUs (Intel Xeon).", "r²SCAN+rVV10 relaxation of a slab in our DFT code, 3 runs (70 to 168 atoms): 63 to 653 s each on 16 vCPUs (AMD EPYC, Intel Xeon).", "r²SCAN+rVV10 single point of a slab in our DFT code, 3 runs (70 to 168 atoms): 35 to 191 s each on 16 vCPUs (AMD EPYC)."]}